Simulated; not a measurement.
{"material": "amorphous Al₄₆Si₄₃Y₆Sr₅ oxide", "family": "silicate, aluminate and oxynitride glasses", "design": {"Al": 46, "Mg": 0, "Sr": 5, "La": 0, "Y": 6, "Sc": 0, "Ta": 0, "Ti": 0, "nitrogen": 0}, "nominal_atomic_percent": {"Al": 17.1, "Si": 15.98, "Y": 2.23, "Sr": 1.86, "O": 62.83}, "method": "One small cell of this glass, which a learned potential quenched from the melt. r²SCAN in the DFT code relaxed the atoms without spin, in a cell whose volume the potential had set, and HSE06 was run on the result. A gap lies between a cell's highest filled and lowest empty levels at Γ, so tail and defect states count. The formation energy is from the elements' crystals and O₂ and N₂ molecules, with no correction. The quench is many orders of magnitude faster than any real melt's, and the glass has no hydrogen or pores, so a deposited film may be denser or lighter. This composition may crystallise or unmix when it is really melted.", "check_against_measurements": "None of these values has been checked against measurements.", "atoms_in_the_cell": {"Al": 14, "O": 50, "Si": 12, "Sr": 2, "Y": 2}, "shows_crystalline_order": false, "formation_energy_ev_per_atom": -3.086, "r2scan_gap_ev": 3.7, "hse06_gap_ev": 4.774, "relaxation": {"converged": true, "steps": 7, "energy_change_ev": -0.09, "largest_force_left_ev_per_angstrom": 0.058}, "structure_from_the_learned_potential": {"cubic_cell_side_angstrom": 10.275, "positions_angstrom": {"Al": [[8.114, 4.839, 6.428], [5.613, 8.317, 3.346], [7.959, 8.346, 0.984], [7.691, 4.028, 0.945], [1.047, 9.0, 5.171], [9.571, 7.45, 6.324], [1.545, 9.218, 8.174], [2.707, 3.877, 10.036], [2.107, 4.126, 7.081], [6.584, 1.963, 6.942], [10.178, 0.49, 0.151], [9.754, 5.163, 8.738], [8.291, 2.486, 8.923], [6.18, 1.143, 3.818]], "O": [[9.05, 6.129, 7.362], [9.515, 7.697, 1.526], [7.894, 3.267, 7.172], [6.921, 1.623, 5.297], [3.63, 4.146, 3.287], [6.254, 8.174, 7.182], [5.278, 2.276, 2.905], [8.394, 4.297, 9.576], [0.131, 6.313, 9.824], [0.769, 5.865, 2.188], [7.53, 2.32, 0.537], [2.018, 7.633, 0.911], [5.118, 9.28, 9.038], [6.536, 5.586, 6.398], [5.402, 9.883, 4.147], [0.973, 3.586, 3.313], [6.225, 4.483, 1.83], [7.115, 7.939, 2.502], [2.662, 0.317, 7.627], [7.093, 1.275, 8.418], [0.765, 9.504, 9.657], [0.259, 7.408, 4.783], [2.741, 8.738, 5.367], [1.184, 3.718, 0.619], [8.506, 10.053, 0.689], [1.972, 9.306, 2.853], [0.471, 0.97, 1.784], [4.768, 1.574, 6.935], [7.67, 1.043, 2.835], [9.782, 1.769, 9.369], [7.152, 7.757, 9.822], [4.118, 7.794, 2.555], [2.345, 3.428, 5.481], [0.466, 0.243, 4.42], [2.75, 5.487, 9.457], [2.533, 1.583, 3.458], [3.561, 9.751, 0.863], [6.016, 0.151, 0.987], [4.0, 3.502, 0.819], [2.74, 7.927, 8.146], [0.321, 8.824, 6.863], [4.923, 6.651, 8.756], [4.258, 1.352, 9.542], [3.087, 5.621, 6.923], [0.525, 4.277, 7.688], [8.772, 4.797, 4.82], [5.387, 7.394, 4.875], [8.026, 7.593, 5.381], [2.866, 3.025, 8.337], [9.083, 4.299, 2.016]], "Si": [[2.459, 3.143, 3.913], [3.332, 6.452, 8.338], [0.448, 4.262, 1.913], [1.338, 0.521, 3.045], [4.849, 3.618, 2.16], [0.571, 6.963, 0.912], [6.565, 7.107, 5.954], [7.438, 0.895, 1.258], [4.769, 0.02, 10.252], [2.955, 8.593, 1.773], [3.6, 1.574, 8.089], [5.939, 7.89, 8.8]], "Sr": [[2.986, 6.402, 4.527], [9.135, 2.338, 4.481]], "Y": [[4.419, 9.546, 6.223], [8.916, 6.491, 3.474]]}}, "structure_relaxed_by_dft": {"cubic_cell_side_angstrom": 10.275, "positions_angstrom": {"Al": [[8.093, 4.85, 6.423], [5.625, 8.357, 3.331], [7.972, 8.37, 0.977], [7.674, 4.012, 0.926], [1.056, 8.996, 5.195], [9.573, 7.458, 6.357], [1.558, 9.204, 8.212], [2.679, 3.859, 10.034], [2.115, 4.129, 7.083], [6.59, 1.989, 6.943], [10.189, 0.518, 0.145], [9.756, 5.166, 8.738], [8.291, 2.469, 8.922], [6.173, 1.164, 3.814]], "O": [[9.027, 6.127, 7.369], [9.525, 7.721, 1.526], [7.911, 3.276, 7.161], [6.903, 1.683, 5.282], [3.637, 4.141, 3.261], [6.244, 8.179, 7.19], [5.253, 2.244, 2.855], [8.4, 4.288, 9.574], [0.129, 6.342, 9.805], [0.708, 5.849, 2.168], [7.512, 2.309, 0.525], [2.031, 7.597, 0.953], [5.1, 9.247, 9.05], [6.517, 5.601, 6.375], [5.388, 9.91, 4.145], [0.964, 3.585, 3.3], [6.206, 4.471, 1.81], [7.129, 7.951, 2.5], [2.684, 0.29, 7.616], [7.081, 1.282, 8.41], [0.788, 9.522, 9.689], [0.262, 7.406, 4.803], [2.749, 8.695, 5.379], [1.158, 3.707, 0.612], [8.509, 10.076, 0.683], [1.996, 9.323, 2.858], [0.481, 0.983, 1.796], [4.761, 1.581, 6.922], [7.657, 1.032, 2.841], [9.795, 1.771, 9.341], [7.17, 7.757, 9.82], [4.132, 7.806, 2.559], [2.333, 3.479, 5.459], [0.478, 0.232, 4.433], [2.747, 5.473, 9.481], [2.524, 1.591, 3.491], [3.549, 9.743, 0.836], [6.012, 0.12, 0.996], [3.989, 3.467, 0.785], [2.73, 7.902, 8.178], [0.34, 8.819, 6.885], [4.941, 6.623, 8.769], [4.267, 1.338, 9.532], [3.118, 5.611, 6.947], [0.543, 4.292, 7.7], [8.751, 4.82, 4.813], [5.411, 7.44, 4.871], [8.034, 7.606, 5.399], [2.855, 3.001, 8.331], [9.06, 4.233, 2.02]], "Si": [[2.453, 3.16, 3.895], [3.347, 6.432, 8.368], [0.421, 4.241, 1.9], [1.339, 0.524, 3.057], [4.839, 3.597, 2.119], [0.559, 6.964, 0.905], [6.57, 7.124, 5.961], [7.426, 0.891, 1.257], [4.776, 0.007, 10.243], [2.962, 8.598, 1.778], [3.604, 1.561, 8.082], [5.942, 7.879, 8.811]], "Sr": [[3.075, 6.376, 4.563], [9.122, 2.39, 4.463]], "Y": [[4.414, 9.561, 6.211], [8.933, 6.503, 3.488]]}}, "run_times": ["a learned potential's quench at 7 K/ps in LAMMPS, 4 melts to a run, 4 runs (398 to 403 atoms): 3,331 to 3,599 s each on 4 vCPUs (AMD EPYC).", "a learned potential's quench of 6 small cells in LAMMPS (81 atoms): 350 s on 4 vCPUs (AMD EPYC).", "r²SCAN relaxation, 6 runs (78 to 83 atoms): 27 to 98 s each on 16 vCPUs (Intel Xeon).", "r²SCAN single point, 6 runs (78 to 83 atoms): 8 to 26 s each on 16 vCPUs (Intel Xeon).", "HSE06 single point, 6 runs (78 to 83 atoms): 15 to 53 s each on 16 vCPUs (AMD EPYC, Intel Xeon)."]}